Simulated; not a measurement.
{"formula": "AgCoS2", "space_group": "R-3m", "property": "effective masses", "method": {"name": "r²SCAN without spin–orbit coupling or phonons, as the bare bands' conductivity masses, averaged over each edge's carriers at 300 K", "program": "The DFT code and BoltzTraP2 26.3.1", "known_error": "We have no test on the edges of a gap that may lie between d levels, whose masses depend strongly on the functional."}, "notes": ["A carrier's mass is the harmonic mean over directions.", "The distance to the next band is the least at one k-point, among the states within 0.1 eV of the edge.", "Coordinates of k are in the reciprocal axes of the conventional cell.", "The remaining notes are on the crystal's structure and ground state.", "r²SCAN puts Cu's and Ag's filled d levels too high, so such a compound's gap is typically 0.6 to 1.1 eV too narrow, and can close."], "caution": "Some of these results are doubtful; see the notes after them.", "values": {"electron_mass_mₑ": 0.45, "electron_masses_by_direction_mₑ": {"in the ab plane": 0.49, "along c": 0.39}, "electron_density_of_states_mass_mₑ": 1.5, "effective_density_of_conduction_states_at_300_K_per_cm3": 4.8e+19, "conduction_bottom_at": "near k = (0, 0.3, 0.87)", "distance_to_the_next_conduction_band_eV": 1.62, "hole_mass_mₑ": 1.8, "hole_masses_by_direction_mₑ": {"in the ab plane": 2.2, "along c": 1.3}, "hole_density_of_states_mass_mₑ": 4.7, "effective_density_of_valence_states_at_300_K_per_cm3": 2.5e+20, "valence_top_at": "near k = (0.05, 0, 1.4)", "distance_to_the_next_valence_band_eV": 0.0}, "structure": {"cell": {"a": 3.349, "c": 21.201}, "sites": [["Ag", "3a", 0, 0, 0], ["Co", "3b", 0, 0, 0.5], ["S", "6c", 0, 0, 0.1125]], "relaxed_in": "r²SCAN", "starting_structure": "a guess, made by putting other elements into a known structure and scaling its cell"}, "ground_state": {"method": "r²SCAN", "program": "dft", "energy_above_hull_meV_per_atom": 0, "magnetic_order": "none"}, "notes_on_the_results": {"notes": ["HSE06 puts the valence top at zone-boundary point k = (0, 0, 1.5), so the holes' masses may differ from these.", "The gap of these bands, 0.63 eV, is well under HSE06's with spin–orbit coupling, 1.23, but HSE06 can overstate the gaps of such compounds, so either may be the nearer.", "The remaining notes are on the crystal's structure and ground state.", "The crystal's relaxation began in space group P2_1/m with 8 atoms in the primitive cell, and ended within 0.03 Å of the higher symmetry of space group R-3m."]}, "run_times": {"this_property": ["r²SCAN single point with band energies, 7 runs (4 atoms, 432 k-points): from 4 s (bands at 2 k-points) to 10 s (bands at 320 k-points) on 4 vCPUs, summing to 54 s.", "BoltzTraP2, band interpolation and Boltzmann transport (4 atoms, 3 bands, 591 irreducible k-points): 44 s on 4 vCPUs (AMD EPYC).", "Together these used 6.5 vCPU-minutes."]}}